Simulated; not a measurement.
{"series": "Ordered monolayers: R–PO(OH)₂ → RPO₃* + H₂; bare Au(111); 3.92 molecules per nm²", "what_changes": "the tail", "about": "These values are gathered from the members' own records, and the series may have further members that aren't given here. A pair of members is compared in the methods that have both. The methods disagree on it if two put it in opposite orders, each by more than any stated margin, and it's otherwise too close to tell if one is within that margin. Signs are counted likewise. A percentage is null where the mean size is within the margin. Agreement between methods doesn't show that they're right.", "quantities": [{"quantity": "the energy of the equation, per molecule, in eV", "methods_and_checks": ["Plane-wave PAW DFT in VASP 6.6.1, at 0 K with no vibrations. rev-vdW-DF2 relaxed the structures, and r²SCAN+rVV10, optB88-vdW and BEEF-vdW are single points on those. These calculations missed our marks against measured monolayers, as their changes of work function are off by 69 to 87%, mostly too negative, and their energies are unchecked. A second, harder search of 55 random layers found a packing over 0.1 eV lower for 3 of them, by up to 0.3 eV (16%). It moved their changes of work function, which depend strongly on the packing, by about 0.14 eV (12%) on average, and by up to 1.6 eV."], "members": [{"member": "R = butyl", "rev-vdW-DF2": 0.95, "r²SCAN+rVV10": 0.89, "optB88-vdW": 0.76, "BEEF-vdW": 1.48}, {"member": "R = phenyl", "rev-vdW-DF2": 0.87, "r²SCAN+rVV10": 0.79, "optB88-vdW": 0.69, "BEEF-vdW": 1.44}, {"member": "R = octyl", "rev-vdW-DF2": 0.63, "r²SCAN+rVV10": 0.57, "optB88-vdW": 0.31, "BEEF-vdW": 1.2}, {"member": "R = dodecyl", "rev-vdW-DF2": 0.3, "r²SCAN+rVV10": 0.23, "optB88-vdW": -0.17, "BEEF-vdW": 0.92}, {"member": "R = octadecyl", "rev-vdW-DF2": -0.19, "r²SCAN+rVV10": -0.25, "optB88-vdW": -0.85, "BEEF-vdW": 0.52}], "agreement": {"margin": 0.1, "all methods": {"on_each_member's_sign": {"agree": 3, "disagree": 2}, "on_each_pair's_order": {"agree": 9, "disagree": 0, "too_close_to_tell": 1}}, "r²SCAN+rVV10 against rev-vdW-DF2": {"on_each_member's_sign": {"agree": 5, "disagree": 0}, "on_each_pair's_order": {"agree": 9, "disagree": 0, "too_close_to_tell": 1}, "mean_difference": -0.066, "mean_absolute_difference_as_percent_of_the_mean_size": 11.2, "mean_absolute_difference_in_changes_between_members_as_percent_of_their_mean_size": 1.8}, "optB88-vdW against rev-vdW-DF2": {"on_each_member's_sign": {"agree": 4, "disagree": 1}, "on_each_pair's_order": {"agree": 9, "disagree": 0, "too_close_to_tell": 1}, "mean_difference": -0.364, "mean_absolute_difference_as_percent_of_the_mean_size": 61.9, "mean_absolute_difference_in_changes_between_members_as_percent_of_their_mean_size": 43.5}, "BEEF-vdW against rev-vdW-DF2": {"on_each_member's_sign": {"agree": 4, "disagree": 1}, "on_each_pair's_order": {"agree": 9, "disagree": 0, "too_close_to_tell": 1}, "mean_difference": 0.6, "mean_absolute_difference_as_percent_of_the_mean_size": 102.0, "mean_absolute_difference_in_changes_between_members_as_percent_of_their_mean_size": 14.4}}}, {"quantity": "the change of work function, in eV", "methods_and_checks": ["Plane-wave PAW DFT in VASP 6.6.1, at 0 K with no vibrations. rev-vdW-DF2 relaxed the structures, and r²SCAN+rVV10, optB88-vdW and BEEF-vdW are single points on those. These calculations missed our marks against measured monolayers, as their changes of work function are off by 69 to 87%, mostly too negative, and their energies are unchecked. A second, harder search of 55 random layers found a packing over 0.1 eV lower for 3 of them, by up to 0.3 eV (16%). It moved their changes of work function, which depend strongly on the packing, by about 0.14 eV (12%) on average, and by up to 1.6 eV."], "members": [{"member": "R = butyl", "rev-vdW-DF2": 0.03, "r²SCAN+rVV10": 0.29, "optB88-vdW": 0.09, "BEEF-vdW": 0.35}, {"member": "R = phenyl", "rev-vdW-DF2": -0.2, "r²SCAN+rVV10": 0.05, "optB88-vdW": -0.17, "BEEF-vdW": 0.1}, {"member": "R = octyl", "rev-vdW-DF2": 0.02, "r²SCAN+rVV10": 0.29, "optB88-vdW": 0.08, "BEEF-vdW": 0.35}, {"member": "R = dodecyl", "rev-vdW-DF2": 0.03, "r²SCAN+rVV10": 0.29, "optB88-vdW": 0.08, "BEEF-vdW": 0.35}, {"member": "R = octadecyl", "rev-vdW-DF2": 0.01, "r²SCAN+rVV10": 0.27, "optB88-vdW": 0.08, "BEEF-vdW": 0.33}], "agreement": {"margin": 0.3, "all methods": {"on_each_member's_sign": {"agree": 0, "disagree": 0, "too_close_to_tell": 5}, "on_each_pair's_order": {"agree": 0, "disagree": 0, "too_close_to_tell": 10}}, "r²SCAN+rVV10 against rev-vdW-DF2": {"on_each_member's_sign": {"agree": 0, "disagree": 0, "too_close_to_tell": 5}, "on_each_pair's_order": {"agree": 0, "disagree": 0, "too_close_to_tell": 10}, "mean_difference": 0.26, "mean_absolute_difference_as_percent_of_the_mean_size": null, "mean_absolute_difference_in_changes_between_members_as_percent_of_their_mean_size": null}, "optB88-vdW against rev-vdW-DF2": {"on_each_member's_sign": {"agree": 0, "disagree": 0, "too_close_to_tell": 5}, "on_each_pair's_order": {"agree": 0, "disagree": 0, "too_close_to_tell": 10}, "mean_difference": 0.054, "mean_absolute_difference_as_percent_of_the_mean_size": null, "mean_absolute_difference_in_changes_between_members_as_percent_of_their_mean_size": null}, "BEEF-vdW against rev-vdW-DF2": {"on_each_member's_sign": {"agree": 0, "disagree": 0, "too_close_to_tell": 5}, "on_each_pair's_order": {"agree": 0, "disagree": 0, "too_close_to_tell": 10}, "mean_difference": 0.318, "mean_absolute_difference_as_percent_of_the_mean_size": null, "mean_absolute_difference_in_changes_between_members_as_percent_of_their_mean_size": null}}}]}